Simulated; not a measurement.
{"property": "how strain changes a point defect's energies", "host": "zinc-blende ZnS", "formula": "ZnS", "defect": "Al on a site of Zn paired with a vacancy of S", "symbol": "Al_Zn–v_S", "method": "Plane-wave PAW DFT, in a supercell of 256 sites with one k-point away from Γ, Gaussian smearing of 0.01 eV and no symmetry, at 0 K and without vibrations, dispersion or spin–orbit coupling. Each charge starts from its own lowest site, structure and spin, which a search of many sites, rebonded shapes and random moves had found in r²SCAN and HSE06, without strain and with an older build. Other low shapes or spins were tried again here, and any that came lower was taken. HSE06 relaxed the atoms to 0.005 eV/Å without strain, and to 0.01 at each strain of the series. DD-r²SCAN and r²SCAN each moved the atoms again, without strain. Each method has its own lattice and elastic constants, and its cutoff's middle is 390 eV in HSE06, 450 eV in DD-r²SCAN and 450 eV in r²SCAN. DD-r²SCAN is a dielectric-dependent global hybrid on r²SCAN, whose 18.4% of exact exchange is the inverse of r²SCAN's optical permittivity. G₀W₀ gives only the slope of the host's gap, on r²SCAN's orbitals and lattice and among 6×6×6 k-points. Each relaxed cell was searched for lower electronic states. A strained one starts from the unstrained structure and magnetic order, so another form may come lower under strain. Dipoles come from the stress less the perfect supercell's, averaged over the defect's own symmetry. Charged formation energies have Kumagai and Oba's correction, with r²SCAN's static permittivity and its slope in the strain. Their dipoles take the band edge's own slope, in place of the program's estimated offset.", "known_error": "Against measurements, and as a share of their mean size, HSE06 missed the volumes of 12 dopants in Si, Ge, GaAs and diamond by 20% on average, the pressure shifts of 16 levels in Si, Ge, GaAs and InP by 19%, and the traceless dipoles of 6 defects in Si and diamond by 26%, with every clear sign right. Most of those levels' shifts are largely the band's own. No other host was checked, and so no oxide or nitride.", "definitions": "Strain and stress are positive in tension. The conventional cell's a lies along x and its b in the plane of x and y, and tensors are listed as xx, yy, zz, yz, xz and xy. The elastic dipole is minus the formation energy's slope in the strain, with the atoms' chemical potentials fixed. The relaxation volume is that energy's slope in the pressure, where 1 Å³ is 6.24 meV/GPa. It's the crystal's change of volume at a fixed number of sites. An atom's listed neighbours are only its nearest, and may leave out bonds that are over about a tenth longer. So these volumes and the series leave out the new site that a vacancy's atom may take elsewhere, which its formation volume and enthalpy would include. A charged defect's values depend on where its electrons go, and have the Fermi level tied to the valence band's top unless they name the conduction band. Where a strain splits either edge, dipoles and slopes take its mean, while the series takes the highest valence state and the lowest conduction one. Under biaxial strain the crystal is a film on the named plane with a free face, and under uniaxial stress a bar along the named direction with free sides, both by linear elasticity. Slopes are for the printed orientation under each equivalent plane or direction. The series takes at each sign the one that lowers the energy most, as if the defect could turn. Each charge is oriented and turned by itself, so the difference of two charges' printed slopes needn't be a level's.", "notes": ["At the charge +3: In the search this pair lay above its separated parts at every Fermi level, so it isn't bound, and would last only while they can't move.", "At the charge +1: In the search this pair lay above its separated parts at every Fermi level, so it isn't bound, and would last only while they can't move."], "host_crystal": {"space_group": "F-43m", "a_b_c_Å": {"HSE06": [5.425, 5.425, 5.425], "DD-r²SCAN": [5.393, 5.393, 5.393], "r²SCAN": [5.39, 5.39, 5.39]}, "volume_per_atom_Å3": {"HSE06": 19.96, "DD-r²SCAN": 19.61, "r²SCAN": 19.58}, "bulk_modulus_GPa": {"HSE06": 75, "DD-r²SCAN": 80, "r²SCAN": 79}, "elastic_constants_in_HSE06_GPa": {"C11": 103, "C12": 61, "C44": 48}, "band_gap_eV": {"HSE06": 3.28, "DD-r²SCAN": 3.93, "r²SCAN": 2.71}, "gap_under_pressure_meV_per_GPa": {"HSE06": 63.2, "DD-r²SCAN": 61.6, "r²SCAN": 58.5, "G₀W₀": 63.8}, "dipole_to_add_per_unit_charge_for_the_conduction_band_in_HSE06_eV": [4.7, 4.7, 4.7, 0.0, 0.0, 0.0]}, "states": [{"charge": 3, "net_spin_μB": 0, "structure_in_HSE06": {"point_group_within_0.04_Å": "3m", "in_words": "One Al has 3 S at 2.19 Å, and lies 0.72 Å from a site of Zn, which in the perfect crystal has 4 neighbours at a mean 2.35 Å. A site of S, which in the perfect crystal has 4 neighbours at a mean 2.35 Å, is empty, with 3 Zn at 2.96 Å and 1 Al at 3.08 Å from its middle. The host's other largest moves are Zn by 0.61 Å, Zn by 0.61 Å and Zn by 0.61 Å.", "nearest_atoms_Å": ["Al 0.89 0.89 -0.89", "S 1.82 1.82 0.86", "S 1.82 -0.86 -1.82", "S -0.86 1.82 -1.82", "Zn 0.81 -2.60 2.60", "Zn -2.60 0.81 2.60", "Zn -2.60 -2.60 -0.81"]}, "Bader_charges_and_volumes_in_HSE06": "Al +2.29 e and 7.1 Å³; the perfect host's S -0.98 e and 26.7 Å³; the perfect host's Zn +0.98 e and 13.2 Å³", "elastic_dipole_eV": {"HSE06": [13.8, 13.8, 13.8, -0.6, -0.6, 0.6], "DD-r²SCAN": [14.4, 14.4, 14.4, -0.6, -0.6, 0.6], "r²SCAN": [14.5, 14.5, 14.5, -0.6, -0.6, 0.6]}, "relaxation_volume_Å3": {"HSE06": 29.6, "DD-r²SCAN": 28.8, "r²SCAN": 29.6}, "relaxation_volume_with_the_Fermi_level_at_the_conduction_band_Å3": {"HSE06": 59.9, "DD-r²SCAN": 58.4, "r²SCAN": 57.7}, "slopes_of_the_formation_energy": {"meV_per_%_of_biaxial_strain": {"(0 0 1), (0 1 0), (1 0 0)": {"HSE06": -114, "DD-r²SCAN": -115, "r²SCAN": -117}}, "meV_per_%_of_strain_under_uniaxial_stress": {"[1 1 0], [1 0 -1], [0 1 -1]": {"HSE06": -64, "DD-r²SCAN": -65, "r²SCAN": -66}, "[1 -1 0], [0 1 1], [1 0 1]": {"HSE06": -52, "DD-r²SCAN": -53, "r²SCAN": -55}}}}, {"charge": 1, "net_spin_μB": 0, "structure_in_HSE06": {"point_group_within_0.04_Å": "m", "in_words": "One Al has 3 S at 2.35 to 2.42 Å and 1 Zn at 2.80 Å, and lies 0.46 Å from a site of Zn, which in the perfect crystal has 4 neighbours at a mean 2.35 Å. A site of S, which in the perfect crystal has 4 neighbours at a mean 2.35 Å, is empty, with 1 Zn at 1.85 Å, 1 Al at 1.96 Å and 2 Zn at 2.76 Å from its middle. The host's other largest moves are Zn by 0.58 Å, Zn by 0.41 Å and Zn by 0.41 Å.", "nearest_atoms_Å": ["Al -0.52 0.52 0.65", "Zn 1.47 -1.47 0.62", "S 0.49 2.13 2.03", "S -2.13 -0.49 2.03", "S -2.00 2.00 -0.56", "Zn -1.07 -2.12 -2.24", "Zn 2.12 1.07 -2.24"]}, "Bader_charges_and_volumes_in_HSE06": "Al +1.48 e and 16.1 Å³", "elastic_dipole_eV": {"HSE06": [-4.0, -4.0, -1.0, 0.6, -0.6, 3.6], "DD-r²SCAN": [-4.4, -4.4, -1.3, 0.6, -0.6, 3.6], "r²SCAN": [-4.2, -4.2, -1.2, 0.6, -0.6, 3.6]}, "relaxation_volume_Å3": {"HSE06": -6.5, "DD-r²SCAN": -6.7, "r²SCAN": -6.5}, "relaxation_volume_with_the_Fermi_level_at_the_conduction_band_Å3": {"HSE06": 3.6, "DD-r²SCAN": 3.1, "r²SCAN": 2.9}, "slopes_of_the_formation_energy": {"meV_per_%_of_biaxial_strain": {"(0 0 1)": {"HSE06": 69, "DD-r²SCAN": 72, "r²SCAN": 69}, "(0 1 0), (1 0 0)": {"HSE06": 3, "DD-r²SCAN": 4, "r²SCAN": 4}}, "meV_per_%_of_strain_under_uniaxial_stress": {"[1 1 0]": {"HSE06": 0, "DD-r²SCAN": 2, "r²SCAN": 1}, "[1 -1 0]": {"HSE06": 70, "DD-r²SCAN": 72, "r²SCAN": 70}, "[1 0 -1], [0 1 1]": {"HSE06": -5, "DD-r²SCAN": -4, "r²SCAN": -4}, "[0 1 -1], [1 0 1]": {"HSE06": 8, "DD-r²SCAN": 8, "r²SCAN": 8}}}}, {"charge": -1, "net_spin_μB": 0, "structure_in_HSE06": {"point_group_within_0.04_Å": "m", "in_words": "One Al has 3 S at 2.34 to 2.45 Å and 1 Zn at 2.53 Å, and lies 0.44 Å from a site of Zn, which in the perfect crystal has 4 neighbours at a mean 2.35 Å. A site of S, which in the perfect crystal has 4 neighbours at a mean 2.35 Å, is empty, with 3 Zn at 1.80 to 1.90 Å and 1 Al at 2.16 Å from its middle. The host's other largest moves are Zn by 0.90 Å, Zn by 0.67 Å, Zn by 0.67 Å and S by 0.34 Å.", "nearest_atoms_Å": ["Al 0.53 0.53 -0.77", "Zn -1.26 -1.26 -0.71", "Zn 0.31 -1.46 2.20", "Zn -1.46 0.31 2.20", "S 2.21 -0.50 -2.03", "S -0.50 2.21 -2.03", "S 1.95 1.95 0.63"]}, "Bader_charges_and_volumes_in_HSE06": "Al +1.66 e and 11.2 Å³", "elastic_dipole_eV": {"HSE06": [-10.7, -10.7, -3.6, -2.5, -2.5, 0.4], "DD-r²SCAN": [-11.5, -11.5, -4.1, -2.4, -2.4, 0.4], "r²SCAN": [-11.5, -11.5, -4.3, -2.2, -2.2, 0.4]}, "relaxation_volume_Å3": {"HSE06": -17.8, "DD-r²SCAN": -18.1, "r²SCAN": -18.6}, "relaxation_volume_with_the_Fermi_level_at_the_conduction_band_Å3": {"HSE06": -27.9, "DD-r²SCAN": -28.0, "r²SCAN": -27.9}, "slopes_of_the_formation_energy": {"meV_per_%_of_biaxial_strain": {"(0 0 1)": {"HSE06": 171, "DD-r²SCAN": 181, "r²SCAN": 178}, "(0 1 0), (1 0 0)": {"HSE06": 17, "DD-r²SCAN": 18, "r²SCAN": 21}}, "meV_per_%_of_strain_under_uniaxial_stress": {"[1 1 0]": {"HSE06": 83, "DD-r²SCAN": 88, "r²SCAN": 87}, "[1 -1 0]": {"HSE06": 91, "DD-r²SCAN": 97, "r²SCAN": 96}, "[1 0 -1], [0 1 -1]": {"HSE06": -16, "DD-r²SCAN": -15, "r²SCAN": -11}, "[0 1 1], [1 0 1]": {"HSE06": 33, "DD-r²SCAN": 33, "r²SCAN": 32}}}}], "levels": [{"transition": "(+3/+1)", "above_the_valence_band_eV": {"HSE06": 1.14, "DD-r²SCAN": 1.27, "r²SCAN": 0.54}, "growth_of_its_distance_from_the_valence_band_meV_per_GPa": {"HSE06": -113, "DD-r²SCAN": -111, "r²SCAN": -113}, "growth_of_its_distance_from_the_conduction_band_meV_per_GPa": {"HSE06": 176, "DD-r²SCAN": 172, "r²SCAN": 171}}, {"transition": "(+1/-1)", "above_the_valence_band_eV": {"HSE06": 2.58, "DD-r²SCAN": 2.78, "r²SCAN": 1.99}, "growth_of_its_distance_from_the_valence_band_meV_per_GPa": {"HSE06": -35, "DD-r²SCAN": -35, "r²SCAN": -38}, "growth_of_its_distance_from_the_conduction_band_meV_per_GPa": {"HSE06": 98, "DD-r²SCAN": 97, "r²SCAN": 96}}], "agreement_of_the_methods": "Each of the defect's volumes and slopes has 3 methods. Of the 22 that aren't close to zero, they agree on every sign, and their range is a median 4% of the largest size. They agree on the order of the charges' volumes.", "series_in_HSE06": {"hydrostatic_pressure": {"volume_change_%": [-1.5, 0.0, 1.5], "pressure_GPa": [1.16, 0.0, -1.09], "band_gap_eV": [3.355, 3.284, 3.213], "charge_+3": {"change_in_formation_energy_meV": [208, 0, -207], "the_same_at_the_conduction_band_meV": [421, 0, -420], "mean_distance_from_Al_to_its_3_nearest_S_Å": [2.186, 2.192, 2.198], "mean_distance_from_an_empty_site_of_S_to_its_neighbours_Å": [2.962, 2.99, 3.017]}, "charge_+1": {"change_in_formation_energy_meV": [-53, 0, 38], "the_same_at_the_conduction_band_meV": [18, 0, -33], "mean_distance_from_Al_to_its_3_nearest_S_Å": [2.361, 2.373, 2.384], "mean_distance_from_an_empty_site_of_S_to_its_neighbours_Å": [2.285, 2.334, 2.377]}, "charge_-1": {"change_in_formation_energy_meV": [-137, 0, 113], "mean_distance_from_Al_to_its_3_nearest_S_Å": [2.369, 2.375, 2.38], "mean_distance_from_an_empty_site_of_S_to_its_neighbours_Å": [1.914, 1.939, 1.966]}, "(+3/+1)_above_the_valence_band_eV": [1.005, 1.135, 1.258], "(+1/-1)_above_the_valence_band_eV": [2.534, 2.576, 2.613]}, "biaxial_strain_on_(0 0 1)_unless_another_is_named": {"strain_%": [-2.0, -1.0, 0.0, 1.0, 2.0], "stress_GPa": [-1.97, -0.95, 0.0, 0.9, 1.75], "volume_change_per_unit_strain": 0.82, "band_gap_eV": [3.3, 3.295, 3.284, 3.194, 3.108], "rise_of_the_valence_top_beyond_its_mean_slope_meV": [58, 27, 0, 50, 95], "what_spin–orbit_coupling_would_add_to_that_rise_meV": [-1, -1, 0, -14, -19], "charge_+3": {"change_in_formation_energy_meV": [367, 189, 0, 28, 28], "the_same_at_the_conduction_band_meV": [415, 222, 0, -242, -500], "mean_distance_from_Al_to_its_3_nearest_S_Å": [2.185, 2.189, 2.192, 2.195, 2.199], "mean_distance_from_an_empty_site_of_S_to_its_neighbours_Å": [2.96, 2.975, 2.99, 3.005, 3.02]}, "charge_+1": {"plane": ["(0 0 1)", "(0 0 1)", null, "(0 1 0)", "(0 1 0)"], "change_in_formation_energy_meV": [-102, -47, 0, 48, 81], "the_same_at_the_conduction_band_meV": [-86, -36, 0, -42, -95], "mean_distance_from_Al_to_its_3_nearest_S_Å": [2.358, 2.365, 2.373, 2.379, 2.385], "mean_distance_from_an_empty_site_of_S_to_its_neighbours_Å": [2.311, 2.322, 2.334, 2.363, 2.392]}, "charge_-1": {"plane": ["(0 0 1)", "(0 0 1)", null, "(0 1 0)", "(0 1 0)"], "change_in_formation_energy_meV": [-455, -213, 0, -34, -68], "mean_distance_from_Al_to_its_3_nearest_S_Å": [2.377, 2.378, 2.375, 2.381, 2.385], "mean_distance_from_an_empty_site_of_S_to_its_neighbours_Å": [1.928, 1.934, 1.939, 1.958, 1.978]}, "(+3/+1)_above_the_valence_band_eV": [0.901, 1.018, 1.135, 1.145, 1.162], "(+1/-1)_above_the_valence_band_eV": [2.399, 2.493, 2.576, 2.535, 2.501]}, "uniaxial_stress_along_[1 1 0]_unless_another_is_named": {"strain_%": [-1.0, 0.0, 1.0], "stress_GPa": [-0.96, 0.0, 0.93], "volume_change_per_unit_strain": 0.42, "band_gap_eV": [3.26, 3.284, 3.237], "rise_of_the_valence_top_beyond_its_mean_slope_meV": [42, 0, 25], "what_spin–orbit_coupling_would_add_to_that_rise_meV": [-13, 0, -5], "charge_+3": {"direction": ["[1 -1 0]", null, "[1 1 0]"], "change_in_formation_energy_meV": [174, 0, 9], "the_same_at_the_conduction_band_meV": [102, 0, -132], "mean_distance_from_Al_to_its_3_nearest_S_Å": [2.19, 2.192, 2.193], "mean_distance_from_an_empty_site_of_S_to_its_neighbours_Å": [2.982, 2.99, 2.997]}, "charge_+1": {"direction": ["[1 -1 0]", null, "[1 0 -1]"], "change_in_formation_energy_meV": [-30, 0, 17], "the_same_at_the_conduction_band_meV": [-54, 0, -30], "mean_distance_from_Al_to_its_3_nearest_S_Å": [2.369, 2.373, 2.373], "mean_distance_from_an_empty_site_of_S_to_its_neighbours_Å": [2.338, 2.334, 2.349]}, "charge_-1": {"direction": ["[1 -1 0]", null, "[1 0 -1]"], "change_in_formation_energy_meV": [-138, 0, -47], "mean_distance_from_Al_to_its_3_nearest_S_Å": [2.368, 2.375, 2.368], "mean_distance_from_an_empty_site_of_S_to_its_neighbours_Å": [1.936, 1.939, 1.945]}, "(+3/+1)_above_the_valence_band_eV": [1.033, 1.135, 1.139], "(+1/-1)_above_the_valence_band_eV": [2.522, 2.576, 2.544]}}, "run_times": ["r²SCAN relaxation and search for lower states of the perfect supercell, in the DFT code (256 atoms): 191 s on 32 vCPUs (AMD EPYC).", "r²SCAN relaxation, in the DFT code, 8 runs (255 atoms): 188 to 478 s each on 16 vCPUs (AMD EPYC 9755).", "HSE06 relaxation and search for lower states of the perfect supercell, in the DFT code (256 atoms): 50 s on one H200.", "HSE06 relaxation and search for lower states, in the DFT code, 3 runs (255 atoms): 57 to 60 s each on one H100.", "HSE06 relaxations and searches for lower states under strain of the perfect supercell, in the DFT code, 6 runs (256 atoms): 87 to 180 s each on one H200.", "HSE06 relaxations and searches for lower states under strain, in the DFT code, 3 runs (255 atoms): 405 to 414 s each on one H100.", "DD-r²SCAN relaxation and search for lower states of the perfect supercell, in the DFT code (256 atoms): 86 s on one H200.", "DD-r²SCAN relaxation and search for lower states, in the DFT code, 3 runs (255 atoms): 85 to 95 s each on one H100.", "r²SCAN relaxation and search for lower states, in the DFT code, 3 runs (255 atoms): 235 to 262 s each on 32 vCPUs (AMD EPYC 9755)."]}